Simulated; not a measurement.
{"formula": "La2Ni3P4", "space_group": "P-4m2", "property": "orbital make-up of the electronic states", "method": {"name": "r²SCAN, with Löwdin's projections of the states", "program": "our DFT code", "known_error": "In our tests on 61 crystals, our DFT code and VASP agreed within 0.05 eV on a centre and 1 point on a share nine times in ten, but another choice of orbitals often changes a share by 10 to 60% of itself, and typically moves a centre by 0.1 eV, or by 0.3 for an early metal's d and 0.7 for a metal's p."}, "notes": ["Our DFT code projects the states on free atoms' orbitals, made orthogonal by Löwdin's method, and our own script averages over energy, so counts and shares are approximate.", "A shell's centre is the mean energy of the middle 80% of its filled states, over all its element's atoms, and its marks are the means around their 10% and 90% points. Its count includes its share of the bonds, so a formally empty shell has one too.", "Energies are from the Fermi level, and states are counted down to −12 eV, or −17 for La 5d and P 3p. A shell may have gaps between its marks, so its centre is a mean and needn't be a level. Weight in a distant band can pull a mark far out, and the centre too.", "Densities of states are of both spins, and are converged to about 5%, except beside narrow peaks and in dips. Those at the Fermi level are averaged over about 0.1 eV, so beside a steep edge they take in its tail.", "The rest of the states lies in shells that aren't named, such as most elements' outer s, or in no orbital, as between the atoms. Most metals' empty p shells aren't projected on, so their neighbours' counts and shares take in part of that weight.", "The d shell of La is wide enough to take in part of the neighbours' states, so its weight in the filled states and at the Fermi level can be too high.", "The f shell of La is empty in the free atom, so its count is mixed in from other states, and its weight in the filled states and at the Fermi level depends much on the projection."], "values": {"filled_shells": {"La 5d": {"electrons_per_atom": 2.3, "centre_eV": null, "lower_mark_eV": null, "upper_mark_eV": -0.7}, "La 4f": {"electrons_per_atom": 0.2, "centre_eV": -2.1, "lower_mark_eV": -5.9, "upper_mark_eV": -0.3}, "Ni 3d": {"electrons_per_atom": 8.9, "centre_eV": -2.14, "lower_mark_eV": -4.1, "upper_mark_eV": -0.8}, "P 3p": {"electrons_per_atom": 3.7, "centre_eV": -4.1, "lower_mark_eV": -7.1, "upper_mark_eV": -1.1}}, "states_at_the_fermi_level_per_eV_per_atom": 0.39, "mean_states_per_eV_per_atom_in_ranges_from_the_fermi_level": {"−1.5 to 0 eV": 0.78, "−0.3 to 0 eV": 0.43, "0 to 0.3 eV": 0.33, "0 to 1.5 eV": 0.34}, "shares_at_the_fermi_level_percent": {"Ni 3d": 45, "P 3p": 27, "La 5d": 15, "La 4f": 5, "the rest": 8}, "states_at_the_fermi_level_per_eV_per_atom_of_its_element": {"La 5d": 0.27, "La 4f": 0.088, "Ni 3d": 0.52, "P 3p": 0.24}}, "structure": {"cell": {"a": 4.032, "c": 9.22}, "sites": [["La", "2g", 0, 0.5, 0.2659], ["Ni", "1a", 0, 0, 0], ["Ni", "1b", 0.5, 0.5, 0], ["Ni", "1c", 0.5, 0.5, 0.5], ["P", "2g", 0, 0.5, 0.6229], ["P", "2g", 0, 0.5, 0.8794]], "relaxed_in": "r²SCAN", "starting_structure": "a guess, made by putting other elements into another crystal's structure, and relaxing or resizing it with learned potentials"}, "ground_state": {"method": "r²SCAN", "program": "our DFT code", "energy_above_hull_meV_per_atom": 20, "magnetic_order": "none"}, "notes_on_the_results": {"notes": ["Part of La 5d lies far down, among the s bands, which pull its lower mark down to −10.3 eV, and can pull its centre too, which comes out at −3.47 eV, so neither is given as a value.", "Within 1.5 eV of the Fermi level the density of states, per eV and atom and averaged over about 0.1 eV, is highest (1.34) at the lower end of that range. Within 1.5 eV of the Fermi level it is lowest (0.18) at +0.80 eV."]}, "run_times": {"this_property": ["Our DFT code, r²SCAN single point with density of states (9 atoms, 324 k-points, 1,792-point k-mesh for the density of states): 24 s on 16 vCPUs (AMD EPYC)."]}}